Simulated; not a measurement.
{"property": "segregation of a dopant, solute or vacancy to a planar fault", "host": "RuAl", "host_structure": "B2", "fault": "antiphase boundary on (1 1 2), with a shift of 1/2[1 1 -1]", "guest": "Cu on a site of Ru", "series": ["Guests on sites of Ru at the antiphase boundary on (1 1 2), with a shift of 1/2[1 1 -1] in B2 RuAl"], "definition": "A segregation energy is that of the cell with the guest at a site, less that with it at the reference, 11.6 Å from the fault's middle. A negative one means that the fault binds the guest. As the clean fault relaxed, its two sides moved 0.5 Å sideways from the ideal structure's.", "method": "r²SCAN, with plane waves and PAW, in a fixed periodic cell of 160 sites, in which the faults lie 24 Å apart and the guest 8.4 Å from its images. The learned potential PET-MAD, which knows no charge, relaxed 15 starts, with the guest or its neighbours pushed off each site. r²SCAN relaxed every atom, from each ideal site, keeping each start's symmetry. The plane waves faded out smoothly about a cutoff of 450 eV, with Gaussian smearing of 0.2 eV, and energies are taken to zero width. It was relaxed on 3×3×1 k-points, and its energy is on 9×7×2. The DFT code's search for lower electronic states ran on each final structure, on the coarser mesh, and included magnetic ones. PBEsol and RPBE repeated the main sites as single points on r²SCAN's structures, at 360 and 360 eV. The structures were scaled by 0.998 for PBEsol and 1.013 for RPBE, which brings the pure host to that functional's own volume. There is no spin–orbit coupling, and no vibration or temperature. Neighbours are listed out to 3.15 Å, or to 1.22 times the nearest one's distance if that is more.", "known_errors": "These segregation energies haven't been checked against measurements. Wider or longer cells, or denser k-meshes, moved the energies of ten substitutional solutes in nonmagnetic elemental metals by 0.005 eV (5%) on average, and at most by 0.02. Larger cells weren't tried in compounds. A search with three times the starts and no symmetry changed one of 13 cases drawn at random, none of them an interstitial, by over 0.01 eV. That was Ni in TiN, by 0.06, which can leave its site in several directions. A metal's expansion is an estimate, corrected by the finer mesh's stress and a guessed stiffness, and can differ by 0.05 Å from its relaxed structure's.", "segregation_energy_on_the_site_nearest_the_fault's_middle_eV": {"r2SCAN": 0.169, "PBEsol": 0.106, "RPBE": 0.139}, "agreement": "The methods agree on the sign. They span 0.063, or 46% of their mean size.", "sites": [{"height_ang": -0.59, "segregation_energy_eV": {"r2SCAN": 0.169, "PBEsol": 0.106, "RPBE": 0.139}, "r2SCAN": {"without_the_guest": {"neighbours_ang": "2 Ru at 2.499, 1 Al at 2.580, 1 Al at 2.591, 1 Al at 2.643, 2 Al at 2.650, 1 Ru at 2.697, 2 Ru at 2.894, 1 Al at 2.903, 1 Ru at 2.975", "bader_charge_e": -1.26}, "neighbours_ang": "1 Al at 2.532, 1 Al at 2.554, 2 Al at 2.559, 1 Al at 2.581, 2 Ru at 2.595, 1 Ru at 2.733, 3 Ru at 2.866, 1 Al at 3.058", "move_off_the_site_ang": 0.14, "bader_charge_e": -0.63, "segregation_on_the_coarser_mesh_eV": 0.161}}, {"height_ang": -1.69, "segregation_energy_eV": {"r2SCAN": 0.634, "PBEsol": 0.57, "RPBE": 0.557}, "r2SCAN": {"without_the_guest": {"neighbours_ang": "2 Al at 2.511, 1 Al at 2.589, 1 Al at 2.594, 2 Al at 2.648, 1 Ru at 2.697, 1 Al at 2.722, 1 Al at 2.814, 2 Ru at 2.894, 1 Ru at 3.060, 2 Ru at 3.076", "bader_charge_e": -2.3}, "neighbours_ang": "2 Al at 2.568, 1 Al at 2.606, 2 Al at 2.643, 1 Al at 2.649, 1 Al at 2.670, 1 Ru at 2.711, 1 Ru at 2.901, 2 Ru at 2.908, 2 Ru at 2.968, 1 Al at 3.063", "move_off_the_site_ang": 0.15, "bader_charge_e": -0.73, "segregation_on_the_coarser_mesh_eV": 0.614}}, {"height_ang": -3.02, "segregation_energy_eV": {"r2SCAN": 0.493}, "r2SCAN": {"without_the_guest": {"neighbours_ang": "1 Al at 2.486, 2 Al at 2.516, 1 Al at 2.580, 3 Al at 2.590, 1 Al at 2.602, 1 Ru at 2.975, 2 Ru at 2.997, 1 Ru at 3.002, 2 Ru at 3.076", "bader_charge_e": -2.39}, "neighbours_ang": "1 Al at 2.565, 2 Al at 2.575, 1 Al at 2.614, 2 Al at 2.629, 1 Al at 2.644, 1 Al at 2.649, 1 Ru at 2.896, 2 Ru at 2.924, 1 Ru at 2.961, 2 Ru at 3.045", "move_off_the_site_ang": 0.05, "bader_charge_e": -0.81, "segregation_on_the_coarser_mesh_eV": 0.478}}, {"height_ang": -10.35, "segregation_energy_eV": {"r2SCAN": 0.0}, "r2SCAN": {"without_the_guest": {"neighbours_ang": "8 Al at 2.583, 6 Ru at 2.983", "bader_charge_e": -2.12}, "neighbours_ang": "2 Al at 2.628, 6 Al at 2.638, 4 Ru at 2.929, 2 Ru at 2.934", "move_off_the_site_ang": 0.0, "bader_charge_e": -0.72, "segregation_on_the_coarser_mesh_eV": 0.005}}, {"height_ang": -11.57, "role": "the reference", "stands_at_eV": 0.0, "r2SCAN": {"without_the_guest": {"neighbours_ang": "8 Al at 2.583, 6 Ru at 2.983", "bader_charge_e": -2.12}, "neighbours_ang": "2 Al at 2.629, 5 Al at 2.637, 1 Al at 2.641, 6 Ru at 2.931", "move_off_the_site_ang": 0.0, "bader_charge_e": -0.72}}], "relaxation_volume_at_the_reference_from_the_cell's_pressure_r2SCAN_ang3": -0.7, "clean_fault_r2SCAN": {"energy_mJ_per_m2": 942, "expansion_along_the_normal_ang": 0.1, "volume_for_each_site_ang3": 13.33}, "perfect_crystal_r2SCAN": {"space_group": "Pm-3m (221)", "unstrained_cell_to_which_the_indices_refer": {"a_ang": 2.983, "b_ang": 2.983, "c_ang": 2.983, "alpha": 90.0, "beta": 90.0, "gamma": 90.0}, "bulk_modulus_at_fixed_shape_and_sites_GPa": 220}, "structures_r2SCAN": {"about": "The atoms are those nearest the guest, in Å from it, with z along the fault's normal.", "cell_ang": [[8.438, 0.0, 0.0], [0.0, 10.334, 0.0], [0.0, -1.344, 24.459]], "at_a_height_of_-0.59_ang": ["Cu 0.000 0.000 0.000", "Al 0.000 2.531 0.060", "Al 0.000 0.900 -2.390", "Al 2.085 -0.916 -1.166", "Al -2.085 -0.916 -1.166", "Al 0.000 -2.580 0.041", "Ru 2.122 0.493 1.411", "Ru -2.122 0.493 1.411", "Ru 0.000 -1.187 2.462", "Ru 2.124 1.660 -0.973", "Ru -2.124 1.660 -0.973", "Ru 0.000 -1.702 -2.307", "Al 0.000 1.372 2.733", "Al 2.114 -2.108 1.507", "Al -2.114 -2.108 1.507", "Al 2.110 3.048 1.530", "Al -2.110 3.048 1.530", "Ru 2.108 0.037 -3.544", "Ru -2.108 0.037 -3.544", "Ru 0.000 3.458 -2.275", "Ru 2.107 -3.486 -0.972", "Ru -2.107 -3.486 -0.972", "Ru 4.219 -0.009 0.091", "Al 2.105 -0.413 3.896", "Al -2.105 -0.413 3.896", "Al 0.000 -3.782 2.712", "Ru 0.000 3.959 2.532"], "at_the_reference": ["Cu 0.000 0.000 0.000", "Al 0.000 2.628 -0.001", "Al 0.000 -2.630 0.000", "Al -2.154 0.880 1.239", "Al -2.154 -0.877 -1.241", "Al 2.154 0.880 1.239", "Al 2.154 -0.877 -1.241", "Al 0.000 0.883 -2.487", "Al 0.000 -0.882 2.490", "Ru 0.000 -1.689 -2.393", "Ru 0.000 1.690 2.393", "Ru -2.073 -1.692 1.197", "Ru -2.073 1.694 -1.198", "Ru 2.073 -1.692 1.197", "Ru 2.073 1.694 -1.198", "Ru -2.111 0.002 3.650", "Ru 2.111 0.002 3.650", "Ru -2.111 0.002 -3.652", "Ru -2.111 -3.445 -1.218", "Ru 4.219 -0.001 0.002", "Ru 2.111 0.002 -3.652", "Ru 2.111 -3.445 -1.218", "Ru 0.000 -3.447 2.435", "Ru -2.111 3.447 1.217", "Ru 0.000 3.448 -2.435", "Ru 2.111 3.447 1.217"]}, "run_times": ["r²SCAN relaxation of the perfect crystal, in the DFT code (2 atoms): 15 s on 8 vCPUs (AMD EPYC).", "a search of a boundary's structures on the learned potential PET-MAD (40 atoms): 31 s on 16 vCPUs (Intel Xeon).", "r²SCAN relaxation of a fault, with single points of it and of the perfect crystal, in the DFT code (40 atoms): 887 s on 16 vCPUs (AMD EPYC).", "a search of a guest's sites and forms on the learned potential PET-MAD (160 atoms): 45 s on 16 vCPUs (AMD EPYC).", "r²SCAN runs of the wide cell without a guest, in the DFT code, 2 runs (160 atoms): 278 to 421 s each on 16 vCPUs (AMD EPYC, Intel Xeon 6975P-C).", "r²SCAN relaxation and single point of a guest at one site, in the DFT code, 5 runs (160 atoms): 1,785 to 3,841 s each on 16 vCPUs (AMD EPYC 9755, Intel Xeon, Intel Xeon 6975P-C).", "PBEsol search for the perfect crystal's volume, in the DFT code (2 atoms): 6 s on 8 vCPUs (AMD EPYC).", "PBEsol single points on r²SCAN's structures, in the DFT code, 3 runs (160 atoms): 644 to 991 s each on 16 vCPUs (AMD EPYC 9755, Intel Xeon 6975P-C).", "RPBE search for the perfect crystal's volume, in the DFT code (2 atoms): 9 s on 8 vCPUs (AMD EPYC).", "RPBE single points on r²SCAN's structures, in the DFT code, 3 runs (160 atoms): 664 to 1,109 s each on 16 vCPUs (Intel Xeon 6975P-C, Intel Xeon Platinum 8375C)."]}